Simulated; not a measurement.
{"title": "C (adatom) + Si (top layer) → C (top layer) + Si (adatom), on Si(001)-2×1, strained by −1.5% in its plane", "sort": "incorporation of an adatom", "process": "epitaxy on Si from the vapour, or its doping, pretreatment or contamination", "equation": "C (adatom) + Si (top layer) → C (top layer) + Si (adatom)", "surface": "Si(001)-2×1, strained by −1.5% in its plane: rows of dimers, eight to a cell. It is clean.", "series": [{"series": "incorporation of an adatom, as the strain changes (dopant: C; crystal: Si; face: (001)-2×1; cover: none)", "what_changes": "the strain", "here": "strained by −1.5% in its plane"}, {"series": "incorporation of an adatom, as the dopant changes (crystal: Si; face: (001)-2×1; cover: none; strain: strained by −1.5% in its plane)", "what_changes": "the dopant", "here": "C"}], "method": {"slab": "The slab has 7 atomic layers, and was built, before its strain, at the bulk's r²SCAN+rVV10 lattice constants. Its lowest two layers are held, as is the underside's ending of H. The top's reconstruction and cover were chosen, and weren't tested against others. For this record DFT relaxed all but the 64 held atoms of the slab's 145 (Si₁₁₂CH₃₂), in a periodic cell of 15.14 by 15.14 Å at 90° (2.29 nm²) that is 22.5 Å high.", "dft": "Plane-wave PAW DFT in our DFT code, with a cutoff of 510 eV (around which the plane waves fade out), the single k-point (0.25, 0.25), Gaussian smearing of 0.02 eV and a dipole correction. Structures were converged on r²SCAN+rVV10's own forces, to 0.03 eV/Å unless a doubt says otherwise, by our optimiser, in which a learned potential only chooses the next point. Each energy is then a single point with a search for lower electronic states, magnetic ones included. The values in HSE06-D3(BJ), rev-vdW-DF2 and RPBE are such single points on r²SCAN+rVV10's structures, and not those methods' own minima or saddles. RPBE has no dispersion term, so can put a state that dispersion binds, as it does a large adsorbed molecule, far too high.", "search": "Where a state's sites or forms were searched, that was done with the potential PET-MAD (PET-MAD-S 1.6, learned from r²SCAN without spin), with D3(BJ) added. DFT relaxed the lowest few, and its lowest is given, passing over any that were seen to have split or swapped atoms. A lower form may exist."}, "known_errors": ["This sort of energy hasn't been checked against measurements.", "On our structures, mostly of non-metals, VASP's single points repeated 133 of r²SCAN+rVV10's barriers to 0.008 eV on average (1% of their mean size), and 159 reaction energies to 0.012 eV (1%). A finer k-mesh moved such values by under 0.01 eV on average (under 1%), and by 0.17 eV at most.", "Energies are electronic ones, extrapolated to no smearing, with no zero-point, thermal or entropy terms and no spin–orbit coupling. They hold for this slab and coverage, and the slab's size wasn't varied for this case."], "values": [{"quantity": "incorporation energy", "definition": "The change in energy as an adatom of C and one Si atom of the top layer swap roles, which is negative where that is favoured. Each adatom is in the lowest place that was found near the site, other than those in which it enters the lattice, which can be lower. No path between the two was calculated.", "eV": {"r²SCAN+rVV10": -0.71, "HSE06-D3(BJ)": -0.71, "rev-vdW-DF2": -0.67, "RPBE": -0.65}, "agreement": "The slab's 3 methods with dispersion agree on the sign, and span 0.04 eV, or 6% of r²SCAN+rVV10's value. RPBE, without dispersion, has the same sign as r²SCAN+rVV10."}], "notes": ["HSE06-D3(BJ)'s values are less sure, since the program warned of the state “C as an adatom” and the state “C in the top layer, and the Si atom that it displaced as an adatom nearby” (dispersion reference change)."], "states": {"about": "All of these are r²SCAN+rVV10's, unless a key names another method. An atom's number is its place in the cell, and a bonded neighbour is any atom within about 1.3 times the sum of the covalent radii, which at a saddle can be a mere contact. Bader's charges are left out where their basins were doubtful, and on a slab with covalent bonds between like atoms, where their signs can mislead. Löwdin's are on another scale, and are too positive by the electrons that their orbitals miss, as their mean shows. A slab's gap and edges are those of the whole thin slab at its k-points, surface states and underside included, so they aren't the material's own. Those points omit Γ, so they can overstate even the slab's gap, and serve only to compare states. The dipole is the whole cell's, and is positive where its positive end is on top.", "each": [{"state": "C as an adatom", "formula": "Si₁₁₂CH₃₂", "forms_relaxed_by_dft": 3, "bonded_neighbours_Å": {"C145": "Si10 1.79, Si6 1.81, Si22 1.84", "Si11": "Si12 2.34, Si23 2.37, Si27 2.38"}, "loewdin_charges_e": {"C145": -0.83, "Si11": -0.11, "mean of all atoms": 0.04}, "gap_eV": {"r²SCAN+rVV10": 0.57, "HSE06-D3(BJ)": 0.93}, "band_edges_from_the_vacuum_eV": {"r²SCAN+rVV10": {"highest_filled": -5.29, "lowest_empty": -4.72}, "HSE06-D3(BJ)": {"highest_filled": -5.45, "lowest_empty": -4.51}}, "dipole_e_Å": -0.28, "positions_Å": "Si6 2.94 4.04 15.25; Si10 2.76 7.33 15.13; Si11 8.16 7.58 15.40; Si12 10.37 7.59 14.63; Si22 3.76 5.66 13.56; Si23 7.68 5.80 13.90; Si27 7.66 9.34 13.89; C145 3.55 5.74 15.39"}, {"state": "C in the top layer, and the Si atom that it displaced as an adatom nearby", "formula": "Si₁₁₂CH₃₂", "forms_relaxed_by_dft": 8, "bonded_neighbours_Å": {"Si145": "Si12 2.35, Si28 2.38, Si16 2.40", "C11": "Si27 1.82, Si23 1.84, Si12 1.85"}, "loewdin_charges_e": {"Si145": -0.02, "C11": -0.91, "mean of all atoms": 0.04}, "gap_eV": {"r²SCAN+rVV10": 0.57, "HSE06-D3(BJ)": 0.93}, "band_edges_from_the_vacuum_eV": {"r²SCAN+rVV10": {"highest_filled": -5.21, "lowest_empty": -4.63}, "HSE06-D3(BJ)": {"highest_filled": -5.35, "lowest_empty": -4.42}}, "dipole_e_Å": -0.23, "positions_Å": "C11 8.27 7.56 14.53; Si12 10.07 7.65 14.93; Si16 10.62 11.18 15.16; Si23 7.69 5.94 13.88; Si27 7.61 9.12 13.88; Si28 11.33 9.44 13.68; Si145 11.52 9.14 16.04"}]}, "run_times": ["relaxations with the learned potential PET-MAD and D3(BJ), 2 runs (145 atoms): 300 to 477 s each on 8 vCPUs (AMD EPYC).", "r²SCAN+rVV10 relaxation in our DFT code, with the learned potential PET-MAD choosing the steps, 11 runs (145 atoms): 71 to 132 s each on 16 vCPUs (AMD EPYC, Intel Xeon).", "r²SCAN+rVV10 single point in our DFT code, with a search for lower electronic states, 11 runs (145 atoms): 111 to 162 s each on 16 vCPUs (AMD EPYC).", "rev-vdW-DF2 single point in our DFT code, with a search for lower electronic states, 2 runs (145 atoms): 50 to 58 s each on 16 vCPUs (AMD EPYC).", "RPBE single point in our DFT code, with a search for lower electronic states, 2 runs (145 atoms): 38 to 50 s each on 16 vCPUs (AMD EPYC).", "HSE06-D3(BJ) single point in our DFT code, with a search for lower electronic states, 2 runs (145 atoms): 19 to 20 s each on one H200."]}